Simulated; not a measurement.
{"formula": "LaAgGa2Al4", "space_group": "P4/mmm", "property": "Bader charges", "method": {"name": "r²SCAN, with Bader's analysis of the density", "program": "our DFT code", "known_error": "In our tests on over 100 crystals, our DFT code's and VASP's mean charges of an element differed by 0.01 e in the median, and by about 0.3 e at most, in perchlorates, where our DFT code's match a calculation with all the electrons."}, "notes": ["A Bader charge is not an oxidation state: in a salt it's usually smaller, and in an alloy it also counts how the atoms share the space.", "Our own script averages the atoms' charges, and gives any maximum of the density on a bond between two like atoms of a non-metal or metalloid to those atoms.", "Electrons between the atoms, as in an electride, count as an atom's unless the density has a maximum there."], "values": {"mean_charges_e": {"La": 1.42, "Ag": -2.69, "Ga": -1.7, "Al": 1.17}, "mean_basin_volumes_Å3": {"La": 23.3, "Ag": 31.1, "Ga": 26.9, "Al": 12.2}}, "structure": {"cell": {"a": 4.412, "c": 8.058}, "sites": [["La", "1a", 0, 0, 0], ["Ag", "1b", 0, 0, 0.5], ["Ga", "2h", 0.5, 0.5, 0.1513], ["Al", "4i", 0, 0.5, 0.3248]], "relaxed_in": "r²SCAN", "starting_structure": "a guess, made by putting other elements into another crystal's structure, and relaxing or resizing it with learned potentials"}, "ground_state": {"method": "r²SCAN", "program": "our DFT code", "energy_above_hull_meV_per_atom": 0, "magnetic_order": "none"}, "run_times": {"this_property": ["Our DFT code, r²SCAN single point with Bader charges (8 atoms, 576 k-points): 20 s on 4 vCPUs (AMD EPYC)."]}}